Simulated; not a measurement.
{"title": "Y dissolved in TaB₂", "series": ["Guests in TaB₂, on the Ta site", "Y in conducting borides, oxides and phosphides, on a metal's site"], "method": "Plane-wave PAW DFT in our DFT code, in a neutral periodic cell of the ideal crystal, of fixed size, at 0 K, with no zero-point energy or spin–orbit coupling. The learned potentials PET-MAD-S 1.6 and PET-OMat-S 1.0 proposed starting structures, and give none of the values. r²SCAN relaxed them with quicker settings: a 2×2×2 k-mesh, a smearing of 0.2 eV, coarser grids, larger cores for a host's late metals, and plane waves that fade out around 390 eV. r²SCAN's energies are single points at those structures, on a 6×6×5 mesh (interpolated from a coarser one) with that cutoff at 390 eV and a search for lower electronic and magnetic states, and are extrapolated from a smearing of 0.1 eV to none. PBEsol, RPBE and optB86b-vdW gave single points on the coarse mesh, with spin only where r²SCAN has moments and with those structures stretched to each one's own lattice, and take r²SCAN's correction for the mesh. Tantalum has 13 valence electrons.", "definitions": "A solution energy is that of putting one guest atom in the crystal, and is positive where that costs energy. The guest comes from hexagonal close-packed Y. A removed host atom joins its own pure element (body-centred cubic Ta; α-rhombohedral B), so energies for different sites aren't for one equilibrium. A relaxation volume is by how much the defect would swell the crystal at a fixed shape (which the bulk modulus also assumes), from the cell's pressure. The strain energy is roughly what that swelling would take off the solution energy, and hasn't been taken off.", "known_errors": "These solution energies haven't been checked against measurements. In tests, a final mesh 1.6 times as dense moved 9 solution energies by 0.03 eV on average (0.9% of their size, and 0.06 eV at most). Cells of twice the size moved 15 solution energies by 0.05 eV on average (1.4% of their size, and 0.19 eV at most). VASP in our DFT code's place moved 9 solution energies by 0.01 eV on average (0.3% of their size, and 0.03 eV at most).", "host": {"name": "TaB₂", "structure": "AlB₂ type", "space_group": "P6/mmm (191)", "r²SCAN lattice constants, Å": [3.09, 3.09, 3.304], "r²SCAN bulk modulus, GPa": 315, "supercell": "192 sites, at least 12.36 Å from their images", "formation energy, eV per atom": {"r²SCAN": -0.68, "PBEsol": -0.71, "RPBE": -0.63, "optB86b-vdW": -0.66}, "r²SCAN mean Bader charges, e": {"Ta": 1.53, "B": -0.76}}, "sites": {"on the Ta site": {"solution energy, eV": {"against pure Ta": {"r²SCAN": -0.18, "PBEsol": -0.22, "RPBE": -0.18, "optB86b-vdW": -0.4}}, "agreement": "r²SCAN, PBEsol, RPBE and optB86b-vdW put it from -0.40 to -0.18 eV, a spread of 122% of r²SCAN's value.", "in r²SCAN": {"guest's nearest atoms' distances, Å": {"B": [2.48, 2.48, 2.48, 2.48, 2.48, 2.48, 2.48, 2.48, 2.48, 2.48, 2.48, 2.48], "Ta": [3.11, 3.11, 3.11, 3.11, 3.11, 3.11]}, "guest's Bader charge, e": 1.5, "guest's Bader volume, Å³": 10.9, "guest's moment, μB": 0.0, "relaxation volume, Å³": 6.2, "those distances in the perfect crystal, Å": {"B": [2.43, 2.43, 2.43, 2.43, 2.43, 2.43, 2.43, 2.43, 2.43, 2.43, 2.43, 2.43], "Ta": [3.09, 3.09, 3.09, 3.09, 3.09, 3.09]}, "guest's distance from the site, Å": 0.0, "largest move of a host atom, Å": 0.05, "strain energy of the fixed cell, eV": 0.02, "atoms around the guest (x y z from it, Å)": "B -1.57 0.91 -1.69; B 1.57 0.90 -1.69; B 1.57 0.90 1.69; B -1.57 -0.90 -1.69; B 0.00 -1.81 -1.69; B 1.57 -0.90 -1.69; B -1.57 -0.90 1.69; B 0.00 1.81 -1.69; B 0.00 1.81 1.69; B -1.57 0.90 1.69; B 1.57 -0.91 1.69; B 0.00 -1.81 1.69; Ta 3.11 0.00 0.00; Ta -3.11 0.00 0.00; Ta -1.56 -2.69 0.00; Ta 1.56 -2.69 0.00; Ta -1.56 2.69 0.00; Ta 1.56 2.69 0.00; Ta 0.00 0.00 3.34; Ta 0.00 0.00 -3.34"}}}, "notes_on_the_results": {"doubts": ["In r²SCAN this ideal crystal would gain by forming vacancies at any chemical potentials, so a real one probably differs from it, and nothing is given for an equilibrium."]}, "run_times": ["r²SCAN relaxation of the perfect supercell, in our DFT code (192 atoms): 106 s on 16 vCPUs (AMD EPYC).", "r²SCAN single points at the full cutoff, on the fine mesh with a search for lower electronic states, and on the coarse mesh, in our DFT code (192 atoms): 793 s on 16 vCPUs (AMD EPYC).", "single points in PBEsol, RPBE, optB86b-vdW, in our DFT code (192 atoms): 202 s on 8 vCPUs (AMD EPYC).", "relaxations of a reference crystal or molecule in each functional, in our DFT code, 8 runs (1 to 36 atoms): 5 to 49 s each on 8 vCPUs (AMD EPYC, Intel Xeon).", "a search for single sites' forms with the learned potential PET-OMat-S 1.0, which only proposes structures (192 atoms): 89 s on 4 vCPUs (AMD EPYC).", "r²SCAN relaxations of one site, in our DFT code (192 atoms): 99 s on 8 vCPUs (AMD EPYC 9755).", "r²SCAN single points at the full cutoff, on the fine mesh with a search for lower electronic states, and on the coarse mesh, in our DFT code (192 atoms): 30 s on one H100.", "single points in PBEsol, RPBE, optB86b-vdW, in our DFT code (192 atoms): 14 s on one H100."]}